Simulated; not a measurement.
{"formula": "Sr3Ir8B6", "space_group": "Fmmm", "property": "orbital make-up of the electronic states", "method": {"name": "r²SCAN, with Löwdin's projections of the states", "program": "our DFT code", "known_error": "In our tests on 61 crystals, our DFT code and VASP agreed within 0.05 eV on a centre and 1 point on a share nine times in ten, but another choice of orbitals often changes a share by 10 to 60% of itself, and typically moves a centre by 0.1 eV, or by 0.3 for an early metal's d and 0.7 for a metal's p."}, "notes": ["Our DFT code projects the states on free atoms' orbitals, made orthogonal by Löwdin's method, and our own script averages over energy, so counts and shares are approximate.", "A shell's centre is the mean energy of the middle 80% of its filled states, over all its element's atoms, and its marks are the means around their 10% and 90% points. Its count includes its share of the bonds, so a formally empty shell has one too.", "Energies are from the Fermi level, and states are counted down to −12 eV, or −17 for B 2p. A shell may have gaps between its marks, so its centre is a mean and needn't be a level. Weight in a distant band can pull a mark far out, and the centre too.", "Densities of states are of both spins, and are converged to about 5%, except beside narrow peaks and in dips. Those at the Fermi level are averaged over about 0.1 eV, so beside a steep edge they take in its tail.", "The rest of the states lies in shells that aren't named, such as most elements' outer s, or in no orbital, as between the atoms. Most metals' empty p shells aren't projected on, so their neighbours' counts and shares take in part of that weight.", "The empty d shell of Sr is projected on for the shares, and not for the counts.", "The d shell of Sr is wide enough to take in part of the neighbours' states, so its weight at the Fermi level can be too high.", "These states are calculated without spin–orbit coupling, which would split Ir 5d."], "structure": {"cell": {"a": 5.607, "b": 10.005, "c": 17.163}, "sites": [["Sr", "4a", 0, 0, 0], ["Sr", "8i", 0, 0, 0.181], ["Ir", "8f", 0.25, 0.25, 0.25], ["Ir", "8i", 0, 0, 0.4131], ["Ir", "16j", 0.25, 0.25, 0.0841], ["B", "8h", 0, 0.3345, 0], ["B", "16m", 0, 0.1628, 0.3296]], "relaxed_in": "r²SCAN", "starting_structure": "a guess, made by putting other elements into another crystal's structure, and relaxing or resizing it with learned potentials"}, "values": {"filled_shells": {"Ir 5d": {"electrons_per_atom": 8.0, "centre_eV": -3.37, "lower_mark_eV": -6.6, "upper_mark_eV": -1.2}, "B 2p": {"electrons_per_atom": 2.6, "centre_eV": -4.5, "lower_mark_eV": -7.3, "upper_mark_eV": -1.2}}, "states_at_the_fermi_level_per_eV_per_atom": 0.2, "mean_states_per_eV_per_atom_in_ranges_from_the_fermi_level": {"−1.5 to 0 eV": 0.53, "−0.3 to 0 eV": 0.24, "0 to 0.3 eV": 0.18, "0 to 1.5 eV": 0.18}, "shares_at_the_fermi_level_percent": {"Ir 5d": 53, "B 2p": 23, "Sr 4d": 10, "the rest": 13}, "states_at_the_fermi_level_per_eV_per_atom_of_its_element": {"Sr 4d": 0.12, "Ir 5d": 0.23, "B 2p": 0.13}}, "ground_state": {"method": "r²SCAN", "program": "our DFT code", "energy_above_hull_meV_per_atom": 9, "magnetic_order": "none"}, "notes_on_the_results": {"notes": ["Within 1.5 eV of the Fermi level the density of states, per eV and atom and averaged over about 0.1 eV, is highest (1.10) at the lower end of that range. Within 1.5 eV of the Fermi level it is lowest (0.096) at +0.70 eV."]}, "run_times": {"this_property": ["Our DFT code, r²SCAN single point with density of states, 2 runs (17 atoms, 8×8×8 k-mesh, 14×14×14 k-mesh for the density of states): 64 to 77 s each on 16 vCPUs (AMD EPYC).", "Of these, the runs added for the analysis of the shells (methods run: r²SCAN) used 21 vCPU-minutes.", "Of these, the runs added for the analysis of the Fermi level (methods run: r²SCAN) used 17 vCPU-minutes.", "A calculation may also rest on runs that weren't added for it."]}}